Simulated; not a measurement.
{"formula": "CsCdHfF7", "space_group": "Cmcm", "property": "effective masses", "method": {"name": "r²SCAN without spin–orbit coupling or phonons, as the bare bands' conductivity masses, averaged over each edge's carriers at 300 K", "program": "The DFT code and BoltzTraP2 26.3.1", "known_error": "We have no test on bands as narrow as its holes', whose masses depend strongly on the functional, and whose real carriers often hop as small polarons, while in our tests the electrons' masses of 12 semiconductors were 8% off HSE06's."}, "notes": ["A carrier's mass is the harmonic mean over directions.", "The distance to the next band is the least at one k-point, among the states within 0.1 eV of the edge.", "Values are capped at 50 mₑ. A heavier mass is only rough, and the interpolation's noise can make it far too light.", "Coordinates of k are in the reciprocal axes of the conventional cell.", "The remaining notes are on the crystal's structure and ground state.", "The gap of a halide in r²SCAN is typically 25 to 35% too narrow, by our tests."], "values": {"electron_mass_mₑ": 0.59, "electron_masses_by_direction_mₑ": {"along a": 0.58, "along c": 0.59, "along b": 0.61}, "electron_density_of_states_mass_mₑ": 0.58, "effective_density_of_conduction_states_at_300_K_per_cm3": 1.1e+19, "conduction_bottom_at": "Γ", "distance_to_the_next_conduction_band_eV": 0.83, "hole_mass_mₑ": 10, "hole_masses_by_direction_mₑ": {"along a": 4.4, "along b": 21, "along c": "over 50"}, "hole_density_of_states_mass_mₑ": 19, "effective_density_of_valence_states_at_300_K_per_cm3": 2.1e+21, "valence_top_at": "near k = (0.49, 0.1, 0.44)", "distance_to_the_next_valence_band_eV": 0.0}, "structure": {"cell": {"a": 6.792, "b": 11.354, "c": 8.594}, "sites": [["Cs", "4a", 0, 0, 0], ["Cd", "4c", 0, 0.309, 0.25], ["Hf", "4c", 0, 0.6904, 0.25], ["F", "4c", 0, 0.5105, 0.25], ["F", "8f", 0, 0.3025, 0.5155], ["F", "8g", 0.1773, 0.8424, 0.25], ["F", "8g", 0.2054, 0.143, 0.25]], "relaxed_in": "r²SCAN", "starting_structure": "a guess, made by putting other elements into another crystal's structure, and relaxing or resizing it with learned potentials"}, "ground_state": {"method": "r²SCAN", "program": "dft", "energy_above_hull_meV_per_atom": 0, "magnetic_order": "none"}, "notes_on_the_results": {"notes": ["Holes, whose edge lies at a point near k = (0.49, 0.1, 0.44): 4.39 mₑ along a, 20.6 along b and 64 along c, with a harmonic mean of 10.3. Their density-of-states mass, with all bands and valleys, is 19.0 mₑ. Two bands meet at the edge, to within 5 meV."]}, "run_times": {"this_property": ["r²SCAN single point with band energies, 5 runs (20 atoms, 36 k-points): from 7 s (bands at 37 k-points) to 51 s (bands at 320 k-points) on 16 vCPUs (Intel Xeon), summing to 2.2 min.", "r²SCAN single point with band energies (20 atoms, 36 k-points, bands at 1 k-point): 18 s on 4 vCPUs (Intel Xeon).", "BoltzTraP2, band interpolation and Boltzmann transport (20 atoms, 5 bands, 319 irreducible k-points): 4 s on 4 vCPUs (AMD EPYC).", "Together these used 37 vCPU-minutes."]}}